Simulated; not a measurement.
{"film": "amorphous SnO₂", "defect": "an oxygen vacancy", "series": "Oxygen vacancies in amorphous SnO₂, from site to site", "method": "Plane-wave PAW DFT in our DFT code, at the one k-point (¼, ¼, ¼) and at the film's own fixed lattice. r²SCAN found the structures, with the middle of a smooth cutoff at 330 eV in the searches and then at 540 eV. HSE06, DD-PBE0 and HISS are single points at those structures, at 510 eV. DD-PBE0 has 1/ε∞ = 0.259 of exact exchange, by the film's calculated ε∞, and HISS is a double range-separated hybrid. An even number of electrons was relaxed without spin, and then tested for a lower magnetic state in r²SCAN, but in the hybrids only at saddles with a narrow gap. \"HSE06, relaxed\" is no single point, but has each structure converged again in HSE06. At each charge DFT relaxed starting structures about the site, and for a full shell that stayed there a learned potential proposed more. The lowest form at the site was taken, which needn't be the lowest in the cell. Where hops were searched, it then settled, step by step, into any lower minimum that it reaches with its electrons kept, either over less than 0.2 eV or, if that minimum is no hop away, by a way no higher than its lowest hop. Values are for the settled form unless they say otherwise. A vacancy lies at that O site of the perfect film which is left over when all O are matched to those by the least movement, so it can move while trapped electrons stay on some of the same metals. An ionised one often settles at another site, and its main level then includes that move. Annealing, which wasn't done, would let an ionised one find lower sites and the glass close up further about it, and so raise its levels. Where no other start held two electrons, some moved metals or an O by 1 to 3 Å to make room for them, and how fast such a form arises is unknown. A hop moves an O or H by over 1.5 Å to another site, or changes what an H is bonded to. It keeps any trapped electrons at every minimum and saddle on its way, and in r²SCAN has a barrier back of at least 0.15 eV. Its barrier is r²SCAN's highest saddle over the start, with no zero-point energy or correction for images. Where it has several, those within 0.1 eV of that one were tested too, and some lower ones, as where its prefactor is large. Its rate adds the waiting time over any of them that lengthens the wait by a quarter or more in some method. An untested one may still be the slowest. A rate is along that one way, and counts no time in any minimum but the start. A hop's end may fall further. A single hop may be undone, so these aren't the activation energies of diffusion. Climbing-image nudged elastic bands (NEBs) ran towards the likeliest neighbouring minima. A saddle was sought at each hump, and any that converged was relaxed down both sides, until saddles, or NEBs with no hump, joined the two ends, or a few rounds had run. The lowest hops found are given, with each sort of end in turn. Rates are from harmonic transition-state theory with quantum modes and no thermal expansion, times Skodje and Truhlar's tunnelling factor for a parabolic barrier. A prefactor is one saddle's rate divided by exp(−barrier/kT), so it includes the zero-point energy, which the barrier leaves out. Every method's rate has r²SCAN's prefactor, in which any other mode within 15 cm⁻¹ of zero counts as 15. The modes are the whole cell's, at the lower cutoff. Structures and charges are r²SCAN's. A metal counts as bonded to O and to H within 2.6 and 2.35 Å for Sn. A bond to O is broken or made if it passes that by 0.15 Å on both sides. Coordinates are in Å from the O, the vacant site, the H or the middle of two H.", "film's_making": "The film is modelled by 6 cubic and periodic cells of 156 atoms, with no surface and no hydrogen of their own. They're fully oxidised (Sn at +4), so no cation dopes them, and they have no carriers. A learned potential cooled each from a melt, at 30 K/ps from 1,900 to 700 K, at no pressure. r²SCAN relaxed the cells to zero pressure, though a cube keeps a shear stress, mostly of 1 to 2 GPa, and aged them: it put a vacancy (neutral, and +2) or a proton at each O, or a hydride beside each metal atom, relaxed, undid that and relaxed again, and kept forms that were over 0.04 eV lower with no O–O or metal–metal bond. A wider search can still find lower ones. A sputtered or ALD film isn't made so, and its structure may differ.", "known_errors": "A random sample of defects was repeated, across some tens of amorphous oxides of In or Sn with various other cations. At the same structures, 55 r²SCAN barriers differed in VASP by 0.04 eV (root mean square; 5% of their mean). Against the RPA at the same structures, 227 barriers differed by 14% of their mean in r²SCAN, 8% in HSE06, 7% in DD-PBE0 and 18% in HISS (root mean squares). On average r²SCAN's were 7% lower, and HISS's 7% higher. The following tests are of the same methods in amorphous In–Ga–Zn oxides, and not in this film. At 34 sites r²SCAN's search was repeated with twice the effort and another seed. Of their 50 lowest barriers, 37 stayed within 0.05 eV. The rest moved by a median of 24%, and three several-fold, mostly as the defect began in another form. At the full cutoff and with opposite finite differences, 12 hops' r²SCAN prefactors moved by 0.08 of a decade (root mean square; 20%), but the harmonic approximation itself wasn't tested. Converged again in cells eight times as large, in r²SCAN at the lower cutoff, 61 barriers moved by 0.10 eV (root mean square; 12% of their mean), and most where the defect rearranges the film widely. Nine more had saddles whose filled level lay over r²SCAN's conduction edge or within 0.3 eV of it, and at least four of those ionised. Even with their electrons kept at the defect, the nine fell by 25% on average (17% in HSE06 at those structures), and two by over 75%. ", "lab_check": "Nothing that this method gives for defects in this film has been checked against measurements. Against six measured amorphous oxides with Sn or Mg, HSE06's gaps were on average 31% too narrow, and HISS's and DD-PBE0's 12 and 15% off (root mean squares). What follows is of the same method in oxides of In, Ga and Zn alone. We found no measured barrier or rate that is known to be this defect's, so these values are unchecked. Models of films' anneals and transistors' drift that were built on like calculations have missed their tests against measurements.", "cell": {"atoms": "Sn52 O104", "side_Å": 12.62, "film's_density_g/cm³": 6.41}, "site": "cell 4, site 150 (Sn3), an O that was chosen at random, apart from its cell's others", "charges": [{"charge": "+2", "start": {"vacant_O_site_in_the_perfect_film": {"its_metals_(and_how_many_O_each_has)": "Sn at 1.96 Å (6 O), Sn at 2.00 Å (5 O), Sn at 2.42 Å (7 O)", "Bader_charge_e": -1.27, "electron's_potential_energy_over_the_mean_at_O_eV": 0.33}}, "search": "14 relaxations at neighbouring places, 15 NEBs and 12 saddles", "hops": [{"hop": "the vacancy moves", "saddles_on_the_way": 1, "film's_change": {"furthest_move": "O by 2.29 Å", "move_over_0.5_Å": "14 O and 2 Sn", "bonds_broken": "6 Sn–O", "bonds_made": "6 Sn–O"}, "saddle": {"its_unstable_mode_moves_most": "O", "moving_O's_metals": "Sn at 1.91 Å (5 O), Sn at 2.07 Å (5 O), Sn at 2.55 Å (5 O)", "atoms_within_3.5_Å_of_the_moving_O_xyz": "O 0.00 0.00 0.00; Sn 0.75 -1.52 -0.88; Sn 0.76 1.93 0.04; Sn -1.78 -1.10 1.45; O -0.44 1.89 1.67; O -0.95 -2.45 0.13; O 0.63 1.90 -1.94; O -0.19 -1.16 2.56; O -2.79 0.49 0.79; O 2.67 1.49 0.50; O 2.52 -0.84 -1.64; O -0.32 -2.11 -2.40; O -2.34 -0.05 -2.26; Sn -1.21 1.66 -2.53; O -1.66 2.80 -0.83", "imaginary_wavenumber_cm⁻¹": 20}, "end": {"metals_about_the_emptied_site": "Sn2"}, "end_over_the_start_eV": {"r²SCAN": 0.2, "HSE06": 0.26, "DD-PBE0": 0.25, "HISS": 0.29, "HSE06, relaxed": 0.3}, "barrier_eV": {"r²SCAN": 0.9, "HSE06": 0.88, "DD-PBE0": 0.88, "HISS": 0.91, "HSE06, relaxed": 0.91}, "barrier's_range_across_methods": {"eV": 0.03, "percent_of_their_mean": 4}, "zero-point_change_eV": 0.02, "rates": {"100 °C": {"prefactor_THz": 0.85, "log10_of_the_rate_per_second": {"r²SCAN": -0.3, "HSE06": 0.0, "DD-PBE0": 0.0, "HISS": -0.4, "HSE06, relaxed": -0.4}, "range_in_decades": 0.4}, "250 °C": {"prefactor_THz": 0.93, "log10_of_the_rate_per_second": {"r²SCAN": 3.3, "HSE06": 3.5, "DD-PBE0": 3.5, "HISS": 3.2, "HSE06, relaxed": 3.2}, "range_in_decades": 0.3}, "400 °C": {"prefactor_THz": 0.96, "log10_of_the_rate_per_second": {"r²SCAN": 5.2, "HSE06": 5.4, "DD-PBE0": 5.4, "HISS": 5.2, "HSE06, relaxed": 5.2}, "range_in_decades": 0.2}}}, {"hop": "the vacancy moves", "saddles_on_the_way": 5, "film's_change": {"furthest_move": "O by 2.88 Å", "move_over_0.5_Å": "14 O and 4 Sn", "bonds_broken": "9 Sn–O", "bonds_made": "9 Sn–O"}, "saddle": {"its_unstable_mode_moves_most": "O", "moving_O's_metals": "Sn at 2.01 Å (5 O), Sn at 2.02 Å (5 O)", "atoms_within_3.5_Å_of_the_moving_O_xyz": "O 0.00 0.00 0.00; Sn 0.64 -0.02 1.91; Sn -1.32 -1.53 -0.06; O -1.44 -0.76 1.96; O -2.34 -0.15 -1.10; Sn -1.90 1.81 -0.65; O 1.73 -2.11 -0.48; O 0.69 -0.06 -2.74; O 0.46 1.94 2.02; O -0.56 -2.67 -1.57; O 2.54 -0.70 1.87; O -2.32 1.83 1.33; Sn 1.34 -1.96 -2.40", "imaginary_wavenumber_cm⁻¹": 70}, "end": {"metals_about_the_emptied_site": "Sn3"}, "end_over_the_start_eV": {"r²SCAN": 0.73, "HSE06": 0.71, "DD-PBE0": 0.7, "HISS": 0.67, "HSE06, relaxed": 0.76}, "barrier_eV": {"r²SCAN": 1.18, "HSE06": 1.16, "DD-PBE0": 1.16, "HISS": 1.1, "HSE06, relaxed": 1.16}, "barrier's_range_across_methods": {"eV": 0.08, "percent_of_their_mean": 7}, "zero-point_change_eV": 0.02, "rates": {"100 °C": {"prefactor_THz": 2.5, "log10_of_the_rate_per_second": {"r²SCAN": -3.5, "HSE06": -3.3, "DD-PBE0": -3.2, "HISS": -2.4, "HSE06, relaxed": -3.3}, "range_in_decades": 1.1}, "250 °C": {"prefactor_THz": 3.0, "log10_of_the_rate_per_second": {"r²SCAN": 1.1, "HSE06": 1.3, "DD-PBE0": 1.3, "HISS": 1.9, "HSE06, relaxed": 1.3}, "range_in_decades": 0.8}, "400 °C": {"prefactor_THz": 3.2, "log10_of_the_rate_per_second": {"r²SCAN": 3.7, "HSE06": 3.8, "DD-PBE0": 3.8, "HISS": 4.3, "HSE06, relaxed": 3.8}, "range_in_decades": 0.6}}}, {"hop": "the vacancy moves", "saddles_on_the_way": 4, "film's_change": {"furthest_move": "O by 1.68 Å", "move_over_0.5_Å": "15 O and 3 Sn", "bonds_broken": "10 Sn–O", "bonds_made": "10 Sn–O"}, "saddle": {"its_unstable_mode_moves_most": "O", "moving_O's_metals": "Sn at 1.99 Å (6 O), Sn at 1.99 Å (5 O)", "atoms_within_3.5_Å_of_the_moving_O_xyz": "O 0.00 0.00 0.00; Sn 0.64 1.53 1.10; Sn -0.50 -1.83 -0.62; O 2.31 0.23 1.36; O -0.52 -0.99 -2.49; O 1.88 2.09 -0.42; Sn 2.84 0.24 -0.60; O -2.84 -0.51 -0.78; O -1.49 -2.41 1.00; O -0.48 2.98 -0.01; O -0.63 1.78 2.66; O -0.22 1.78 -2.74; Sn -3.08 1.15 0.26; O 1.07 -3.19 -0.64", "imaginary_wavenumber_cm⁻¹": 126}, "end": {"metals_about_the_emptied_site": "Sn3"}, "end_over_the_start_eV": {"r²SCAN": 1.46, "HSE06": 1.45, "DD-PBE0": 1.44, "HISS": 1.45, "HSE06, relaxed": 1.49}, "barrier_eV": {"r²SCAN": 1.7, "HSE06": 1.78, "DD-PBE0": 1.79, "HISS": 1.86, "HSE06, relaxed": 1.82}, "barrier's_range_across_methods": {"eV": 0.16, "percent_of_their_mean": 9}, "zero-point_change_eV": -0.02, "rates": {"100 °C": {"prefactor_THz": 7.9, "log10_of_the_rate_per_second": {"r²SCAN": -10.1, "HSE06": -11.2, "DD-PBE0": -11.2, "HISS": -12.2, "HSE06, relaxed": -11.7}, "range_in_decades": 2.1}, "250 °C": {"prefactor_THz": 7.3, "log10_of_the_rate_per_second": {"r²SCAN": -3.5, "HSE06": -4.3, "DD-PBE0": -4.3, "HISS": -5.1, "HSE06, relaxed": -4.7}, "range_in_decades": 1.5}, "400 °C": {"prefactor_THz": 7.1, "log10_of_the_rate_per_second": {"r²SCAN": 0.1, "HSE06": -0.5, "DD-PBE0": -0.5, "HISS": -1.1, "HSE06, relaxed": -0.8}, "range_in_decades": 1.2}}}]}, {"charge": "0", "start": {"vacant_O_site_in_the_perfect_film": {"its_metals_(and_how_many_O_each_has)": "Sn at 1.96 Å (6 O), Sn at 2.00 Å (5 O), Sn at 2.42 Å (7 O)", "Bader_charge_e": -1.27, "electron's_potential_energy_over_the_mean_at_O_eV": 0.33}, "trapped_electrons": {"of_the_highest_filled_level": "Sn with 5 O has 16% (and gains 0.59 e), Sn with 4 O has 15% (and gains 0.55 e)", "closest_of_those_metals": "Sn–Sn at 3.07 Å, against 3.81 in the perfect film"}}, "search": "15 relaxations at neighbouring places, 12 NEBs and 15 saddles", "ionising": "It can give electrons to the conduction band. In r²SCAN the lowest such way found has its top 0.06 eV over the start. That is only an upper bound, and has no rate, since the band lies well over its true edge at this k-point.", "hops": "None with a converged saddle and its electrons trapped all the way was found within about 3.5 eV, which doesn't show that there is none.", "notes": ["The search went on past any minimum in which its electrons stayed on the same two metals, or in the same lone pair of a Sn, Sb or Ge, and counted that as its own site."]}], "note_on_the_runs": "A run of rough relaxations has up to four, with the time of all and the steps of the longest.", "run_times": ["rough r²SCAN relaxations of a search, in our DFT code, 8 runs (155 atoms): 167 to 655 s each on 4 vCPUs (AMD EPYC).", "rough r²SCAN bands, with their saddles and descents, in our DFT code, 27 runs (155 atoms): 213 to 5,604 s each on 4 vCPUs (AMD EPYC, AMD EPYC 9755, Intel Xeon).", "r²SCAN saddle search and single point, in our DFT code, 4 runs (155 atoms): 265 to 409 s each on 8 vCPUs (AMD EPYC, AMD EPYC 9755, Intel Xeon).", "single points in HSE06, DD-PBE0, HISS, with the search for lower states, in our DFT code (155 atoms): 1,322 s on 16 vCPUs (AMD EPYC 9755).", "HSE06 saddle search and single point, in our DFT code, 3 runs (155 atoms): 25 to 38 s each on one H100.", "r²SCAN relaxation and single point, in our DFT code, 3 runs (155 atoms): 189 to 243 s each on 8 vCPUs (AMD EPYC, AMD EPYC 9755).", "single points in HSE06, DD-PBE0, HISS, with the search for lower states, in our DFT code, 5 runs (155 atoms): 35 to 69 s each on one H100.", "HSE06 relaxation and single point, in our DFT code, 3 runs (155 atoms): 19 to 37 s each on one H100.", "the whole cell's rough r²SCAN force constants, by finite differences, in our DFT code, 4 runs (155 atoms): 138 to 181 s each on one H100."]}